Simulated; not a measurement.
{"material": "C2/m Al₂O₃(100) on I4/mmm SnF₄(001)", "family": "junctions of semiconductors and insulators", "design": {"substrate": "SnF4", "film": "Al2O3 C2/m", "fit": 1}, "method": "One abrupt interface between two stoichiometric slabs in vacuum, at 0 K, with the film strained to the substrate. Indices are on the axes of each space group's standard setting. Each crystal was relaxed beforehand in r²SCAN+rVV10 in VASP. The learned potential PET-MAD ranked its faces and endings, and with D3 chose the arrangement, and but for magnetic metals and some other magnets set the film's thinning and inner displacements and each slab's far face, which DFT holds as they are. r²SCAN+rVV10 in our DFT code (PAW, 480 eV, dipole correction) relaxed up to 6 Å on each side of the interface, and the same atoms of each slab alone, for up to three pairs of endings. The values are those of the pair with the highest work of separation less the cost of its two cuts, which is the potential's less what the bare slabs gain in DFT. Band edges are those of the unstrained bulk crystals in HSE06, plus any spin–orbit shift from r²SCAN in VASP, lined up by the atoms' potentials in each slab's middle, and followed to the interface along any field there.", "check_against_measurements": {"summary": "The valence offsets were compared with published measurements on 103 pairs, whatever face was measured, and the conduction offsets on 40, many of them derived from measured gaps. They were 0.91 and 0.93 eV off (root mean square). Half of the valence offsets were within 0.38 eV, but 19 missed by over 1 eV, and the worst by 3.9 eV. Sorted afterwards, those with a face that is said to be made neutral by a partly filled plane, or with a warning of a field, did no better than predicting no change, and those with a gap of over 6 eV were about 1.2 eV off. The work and the dipole are unchecked. About a fifth of the library was added after this comparison: most of its magnets, ordered alloys and semimetals, every crystal of over 24 atoms, and those with Pr, Nd or a noble gas.", "properties": {"valence offset": {"bar": "missed, with a mean error in a change of 0.92 eV, against a bar of 0.35 and 1.76 for predicting no change", "least_change_taken_as_resolved": "0.95 eV"}, "conduction offset": {"bar": "missed, with a mean error in a change of 0.70 eV, against a bar of 0.35 and 1.42 for predicting no change", "least_change_taken_as_resolved": "0.95 eV"}}}, "known_limit": "Our DFT code often warns that a k-mesh, which is shifted off Γ, lacks the crystal's symmetry. For 107 bulk crystals with that warning, the HSE06 gaps were within 0.1 eV of VASP's. Its effect on the slabs is untested.", "warnings": ["Nothing tests how far the two crystals would react in time, or whether this interface could be grown. Other faces, endings or oxygen contents can give very different values."], "caution": "Some of these results are doubtful; see the notes after them.", "substrate": {"formula": "SnF4", "space_group": "I4/mmm", "lattice_lengths_A": [4.065, 4.065, 7.606], "face": "(001)", "cells_in_the_ending": 1, "outer_planes_before_relaxing": "F, SnF₂ at 1.9 Å", "on_the_relaxed_bare_face": "each element's outermost atom lies at a depth of 0.0 Å for F and 1.9 Å for Sn", "hse06_gap_eV": 5.54, "r2scan_rvv10_gap_without_spin_orbit_coupling_eV": 4.07, "spin_orbit_coupling_included": true, "bare_ionisation_energy_eV": 12.5, "bare_electron_affinity_eV": 6.96}, "film": {"formula": "Al2O3", "space_group": "C2/m", "lattice_lengths_A": [11.754, 2.903, 5.61], "face": "(100)", "cells_in_the_ending": 1, "outer_planes_before_relaxing": "AlO₂, Al at 0.9 Å, O₂ at 2.0 Å", "on_the_relaxed_bare_face": "each element's outermost atom lies at a depth of 0.0 Å for O and 0.3 Å for Al", "note": "The lattice lengths are the unstrained crystal's, and the bare levels the strained film's.", "hse06_gap_eV": 6.64, "r2scan_rvv10_gap_without_spin_orbit_coupling_eV": 5.57, "spin_orbit_coupling_included": false, "bare_ionisation_energy_eV": 7.95, "bare_electron_affinity_eV": 1.31}, "fit": "2 cells of Al₂O₃(100) on 2 of SnF₄(001), with [010] along [110], in 33.0 Å² and 130 atoms; the film is strained by +2.5% and −1.0% in the plane and −0.8% along its normal", "values": {"valence_offset_eV": 4.61, "conduction_offset_eV": 5.71, "work_of_separation_J_per_m2": 0.27, "shortest_distance_across_A": 2.22, "interface_dipole_eV": 0.06, "alignment": "staggered (type II), with the lower conduction edge in SnF₄ and the higher valence edge in Al₂O₃"}, "standard_errors": {"valence_offset_eV": 0.2, "conduction_offset_eV": 0.2, "interface_dipole_eV": 0.2}, "definitions": {"valence_offset_eV": "The film's valence edge less the substrate's.", "conduction_offset_eV": "The film's conduction edge less the substrate's.", "work_of_separation_J_per_m2": "The energy to part the interface into two relaxed slabs, with the film still strained.", "shortest_distance_across_A": "The shortest distance between an atom of the substrate and one of the film.", "interface_dipole_eV": "How far joining raises the film's levels against the substrate's, from where a common vacuum level puts them.", "standard_errors": "Rough allowances for tied endings, a field in a slab, charge in r²SCAN's bands or a semimetal's gap on the k-mesh. They aren't statistical, and leave out the method's own error."}, "search": ["the learned potential PET-MAD, with D3's dispersion, relaxed 32 placings, and has a work of separation of 0.42 J/m² for this one", "SnF₄ ends, before relaxing and in one cell of its face, in F, SnF₂ at 1.9 Å", "Al₂O₃ ends, before relaxing and in one cell of its face, in AlO₂, Al at 0.9 Å, O₂ at 2.0 Å"], "other_endings": [], "bonding": "shortest distance across 2.22 Å (Al–F, the film's atom first); contacts within 1.17 times their covalent radii and 0.7 Å of both atoms' shortest: none", "structure": {"cell_A": [[4.065, 4.065, 0.0], [-4.065, 4.065, 0.0], [0.0, 0.0, 56.0]], "symbols": "F Sn F F F F Sn F F F F Sn F F F F Sn F F F F Sn F F F F Sn F F F F Sn F F F F Sn F F F F Sn F F F F Sn F F F O O Al Al O O Al Al O O O O Al Al O O Al Al O O O O Al Al O O Al Al O O O O Al Al O O Al Al O O O O Al Al O O Al Al O O O O Al Al O O Al Al O O O O Al Al O O Al Al O O O O Al Al O O Al Al O O", "substrate_atoms": 50, "positions_from_the_learned_potential_A": [[4.05, 4.07, 7.05], [-0.0, 8.13, 8.92], [-0.0, 2.03, 8.91], [-2.04, 4.06, 8.91], [4.06, 4.07, 10.81], [2.03, 2.03, 10.95], [2.03, 2.03, 12.84], [-2.03, 4.06, 12.84], [0.0, 2.03, 12.84], [2.03, 2.03, 14.74], [0.0, 0.0, 14.74], [0.0, 0.0, 16.64], [0.0, 2.03, 16.64], [-2.03, 4.06, 16.64], [4.06, 4.06, 18.54], [2.03, 2.03, 18.54], [2.03, 2.03, 20.44], [-2.03, 4.06, 20.44], [0.0, 2.03, 20.44], [2.03, 2.04, 22.36], [-4.05, 4.06, 22.41], [-4.05, 4.06, 24.29], [0.01, 2.04, 24.36], [-2.01, 4.06, 24.38], [0.01, 0.01, 26.16], [-0.01, 4.07, 7.05], [-0.0, 4.06, 8.92], [-0.0, 6.09, 8.91], [2.03, 4.06, 8.91], [-0.0, 4.07, 10.81], [2.03, 6.1, 10.95], [-2.03, 2.03, 12.84], [2.03, 4.06, 12.84], [0.0, 6.1, 12.84], [2.03, 6.1, 14.74], [0.0, 4.06, 14.74], [0.0, 4.06, 16.64], [0.0, 6.1, 16.64], [2.03, 4.06, 16.64], [-0.0, 4.06, 18.54], [-2.03, 2.03, 18.54], [-2.03, 2.03, 20.44], [2.03, 4.06, 20.44], [0.0, 6.1, 20.44], [-2.03, 2.03, 22.36], [-0.0, 4.07, 22.37], [0.01, 4.06, 24.25], [0.01, 6.08, 24.38], [2.04, 4.06, 24.36], [0.03, 4.05, 26.16], [-0.2, 4.27, 48.95], [-1.96, 6.03, 48.93], [-0.06, 6.16, 48.69], [0.95, 3.12, 48.16], [1.95, 4.15, 47.14], [-0.04, 6.14, 46.88], [-1.09, 5.16, 45.9], [2.02, 4.08, 45.26], [1.85, 2.22, 45.16], [0.04, 4.03, 45.06], [1.91, 4.19, 43.32], [-1.95, 3.99, 43.2], [-0.08, 4.15, 43.15], [3.02, 3.08, 42.43], [1.97, 2.11, 41.43], [0.0, 4.06, 41.3], [0.98, 5.12, 40.3], [-2.01, 6.08, 39.58], [-0.15, 6.25, 39.53], [0.06, 1.98, 39.41], [1.93, 2.14, 37.66], [0.1, 3.97, 37.54], [1.97, 4.13, 37.49], [-1.02, 5.1, 36.77], [-0.05, 6.16, 35.78], [2.05, 4.05, 35.64], [0.99, 3.07, 34.65], [0.03, 6.07, 33.93], [-0.13, 4.2, 33.87], [-1.95, 6.03, 33.76], [-0.09, 6.18, 32.02], [0.13, 1.91, 31.93], [1.99, 2.08, 31.8], [1.03, 5.06, 31.16], [-0.0, 4.08, 30.16], [-2.0, 6.07, 29.95], [-3.03, 5.07, 28.93], [0.01, 4.06, 28.29], [-0.13, 2.15, 28.17], [-1.89, 3.91, 28.15], [-2.23, 2.24, 48.95], [-3.99, 3.99, 48.93], [-2.09, 4.13, 48.69], [-1.08, 1.09, 48.16], [-0.08, 2.12, 47.14], [-2.08, 4.11, 46.88], [-3.12, 3.12, 45.9], [-0.01, 2.05, 45.26], [-0.18, 0.18, 45.16], [-2.0, 2.0, 45.06], [-0.12, 2.16, 43.32], [0.08, 6.02, 43.2], [-2.11, 2.12, 43.15], [0.99, 1.05, 42.43], [-0.07, 0.08, 41.43], [-2.03, 2.03, 41.3], [-1.05, 3.09, 40.3], [-4.05, 4.05, 39.58], [-2.18, 4.21, 39.53], [2.09, 4.01, 39.41], [-0.11, 0.11, 37.66], [-1.93, 1.94, 37.54], [-0.06, 2.1, 37.49], [-3.06, 3.07, 36.77], [-2.08, 4.12, 35.78], [0.02, 2.01, 35.64], [-1.04, 1.04, 34.65], [-2.0, 4.03, 33.93], [-2.16, 2.17, 33.87], [-3.99, 4.0, 33.76], [-2.11, 4.16, 32.02], [2.16, 3.94, 31.93], [-0.04, 0.05, 31.81], [-0.98, 3.04, 31.16], [-2.04, 2.05, 30.21], [-4.04, 4.04, 29.96], [-0.99, 7.11, 28.93], [-2.02, 2.03, 28.4], [1.92, 4.2, 28.17], [0.16, 5.97, 28.15]], "relaxed_positions_A": [[4.05, 4.07, 7.05], [-0.0, 8.13, 8.92], [-0.0, 2.03, 8.91], [-2.04, 4.06, 8.91], [4.06, 4.07, 10.81], [2.03, 2.03, 10.95], [2.03, 2.03, 12.84], [-2.03, 4.06, 12.84], [0.0, 2.03, 12.84], [2.03, 2.03, 14.74], [0.0, 0.0, 14.74], [0.0, 0.0, 16.64], [0.0, 2.03, 16.64], [-2.03, 4.06, 16.64], [4.06, 4.06, 18.54], [2.03, 2.03, 18.54], [2.03, 2.03, 20.44], [-2.03, 4.06, 20.44], [0.0, 2.03, 20.44], [2.03, 2.03, 22.34], [-4.05, 4.06, 22.39], [-4.06, 4.06, 24.28], [0.0, 2.04, 24.29], [-2.01, 4.06, 24.31], [-0.0, 0.01, 26.14], [-0.01, 4.07, 7.05], [-0.0, 4.06, 8.92], [-0.0, 6.09, 8.91], [2.03, 4.06, 8.91], [-0.0, 4.07, 10.81], [2.03, 6.1, 10.95], [-2.03, 2.03, 12.84], [2.03, 4.06, 12.84], [0.0, 6.1, 12.84], [2.03, 6.1, 14.74], [0.0, 4.06, 14.74], [0.0, 4.06, 16.64], [0.0, 6.1, 16.64], [2.03, 4.06, 16.64], [0.0, 4.06, 18.54], [-2.03, 2.03, 18.54], [-2.03, 2.03, 20.44], [2.03, 4.06, 20.44], [0.0, 6.1, 20.44], [-2.03, 2.03, 22.34], [0.0, 4.07, 22.35], [0.01, 4.06, 24.24], [0.01, 6.08, 24.31], [2.03, 4.06, 24.29], [0.03, 4.04, 26.13], [-0.2, 4.27, 48.97], [-1.96, 6.03, 48.95], [-0.06, 6.16, 48.71], [0.95, 3.12, 48.18], [1.95, 4.15, 47.15], [-0.05, 6.15, 46.89], [-1.09, 5.16, 45.92], [2.02, 4.08, 45.28], [1.85, 2.22, 45.17], [0.03, 4.03, 45.08], [1.91, 4.19, 43.34], [-1.95, 3.99, 43.22], [-0.08, 4.15, 43.17], [3.02, 3.09, 42.44], [1.96, 2.11, 41.45], [0.0, 4.07, 41.31], [0.98, 5.12, 40.32], [-2.02, 6.09, 39.6], [-0.15, 6.25, 39.55], [0.06, 1.98, 39.43], [1.92, 2.15, 37.68], [0.1, 3.97, 37.56], [1.97, 4.14, 37.51], [-1.03, 5.1, 36.79], [-0.05, 6.16, 35.8], [2.05, 4.05, 35.66], [0.99, 3.07, 34.67], [0.03, 6.07, 33.95], [-0.13, 4.2, 33.89], [-1.96, 6.03, 33.77], [-0.09, 6.19, 32.03], [0.13, 1.91, 31.93], [2.0, 2.08, 31.83], [1.03, 5.06, 31.19], [-0.01, 4.08, 30.19], [-2.0, 6.08, 29.96], [-3.03, 5.07, 28.94], [0.01, 4.06, 28.35], [-0.13, 2.15, 28.18], [-1.89, 3.92, 28.15], [-2.24, 2.24, 48.97], [-3.99, 4.0, 48.95], [-2.1, 4.13, 48.71], [-1.09, 1.09, 48.18], [-0.08, 2.12, 47.15], [-2.08, 4.11, 46.89], [-3.12, 3.12, 45.92], [-0.02, 2.05, 45.28], [-0.19, 0.19, 45.17], [-2.0, 2.0, 45.08], [-0.13, 2.16, 43.34], [0.08, 6.02, 43.22], [-2.12, 2.12, 43.17], [0.99, 1.05, 42.44], [-0.07, 0.08, 41.45], [-2.03, 2.03, 41.31], [-1.06, 3.09, 40.32], [-4.05, 4.05, 39.6], [-2.18, 4.22, 39.55], [2.09, 4.02, 39.43], [-0.11, 0.11, 37.68], [-1.94, 1.94, 37.56], [-0.07, 2.1, 37.51], [-3.06, 3.07, 36.79], [-2.08, 4.13, 35.8], [0.02, 2.02, 35.66], [-1.04, 1.04, 34.67], [-2.0, 4.04, 33.95], [-2.16, 2.17, 33.89], [-3.99, 4.0, 33.77], [-2.12, 4.16, 32.03], [2.16, 3.94, 31.93], [-0.04, 0.05, 31.84], [-0.99, 3.04, 31.19], [-2.04, 2.05, 30.22], [-4.03, 4.04, 29.97], [-0.99, 7.11, 28.94], [-2.02, 2.03, 28.42], [1.92, 4.2, 28.18], [0.16, 5.96, 28.15]], "largest_force_eV_per_A": 0.022}, "notes_on_the_results": {"warnings": ["In r²SCAN's narrower gaps the two crystals' bands overlap, so charge that passes between them may make the offsets too small."]}, "run_times": ["structure search with the learned potential PET-MAD and D3 (130 atoms): 239 s on 16 vCPUs (Intel Xeon).", "r²SCAN+rVV10 potentials and edges of a bulk crystal in our DFT code, 2 runs (5 to 10 atoms): 5 s each on 16 vCPUs (AMD EPYC, Intel Xeon).", "HSE06 band edges of a bulk crystal in our DFT code, 2 runs (5 to 10 atoms): 6 to 27 s each on 16 vCPUs (AMD EPYC, Intel Xeon).", "r²SCAN+rVV10 relaxation of a slab in our DFT code, 3 runs (50 to 130 atoms): 59 to 833 s each on 16 vCPUs (AMD EPYC, Intel Xeon).", "r²SCAN+rVV10 single point of a slab in our DFT code, 3 runs (50 to 130 atoms): 21 to 109 s each on 16 vCPUs (AMD EPYC, Intel Xeon)."]}